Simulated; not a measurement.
{"series": "Thermal ALD from Ti(N(CH3)2)3Cp and Al(CH3)2Cl and then H2", "what_changes": "the film or its face", "about": "These values are gathered from the members' own records, and the series may have further members that aren't given here. A pair of members is compared in the methods that have both. The methods disagree on it if two put it in opposite orders, each by more than any stated margin, and it's otherwise too close to tell if one is within that margin. Signs are counted likewise. A percentage is null where the mean size is within the margin. Agreement between methods doesn't show that they're right.", "quantities": [{"quantity": "the lowest temperature at which one dose of the precursor by itself leaves a C atom a nm² in broken ligands, in K", "methods_and_checks": ["Our own mean-field simulations of thermal ALD on one face of the film, every 25 °C from 50 to 650 °C, with rate constants from plane-wave DFT: rev-vdW-DF2's structures and vibrations, and each functional's single points. Doses are 10 Pa of the precursor for 2 s and 100 Pa of each co-reactant for 10 s. optB88-vdW is close kin to rev-vdW-DF2, and RPBE has no dispersion, which can give a molecule a false barrier to landing. The model has only the film's own surface and buries free carbon only where a quantity says so, so it can miss the decomposition that ends a real window. It assumes that by-products never return, so that an uphill cycle can run, that a dose of Si or B limits itself, and that just one layer of a compound film can react in a cycle, and mixes freely. It also assumes that H and a co-reactant's own species don't crowd the precursor's, though in DFT's layers they do. Many windows rest on that, so a note gives rev-vdW-DF2's value with shared crowding where it differs. Each cycle has its own list of steps, whose choice can change a carbon-bearing precursor's growth hundreds of times, and decide whether there is any. A full layer can jam, since a step's products need their whole size in it, which can give a false lack of growth. Growth can be very sensitive to those sizes: making one residue 7% smaller cut one cycle's a hundredfold, and giving fragments that differ only in H their own sizes, in place of one, moved some onsets by over 200 K, in several functionals alike. Growth counts as the film's where it's near its composition, the precursor doesn't go on depositing with its residues, and no one foreign solid stays favoured, with over one atom a nm² of its foreign elements on the face, through all the doses (in unlimited growth, the precursor's) of the last cycle, or of most of the last ones where they swing. One usually is after some dose, so a real film may be impure. Growth doesn't count as self-limited where a longer dose of the precursor, or of a co-reactant with Al or Zn, was found to raise the deposit steeply, to several layers. All four functionals put every checked deposition from a halide, a carbonyl or RuO4 too far uphill, by about half of its enthalpy's mean size, so a lack of growth, or etching, may be false even where they agree. This model missed our pass mark against published processes (70% of each outcome right, and temperatures within 50 K, better than guessing their median and 75% in order). So did an earlier version, whose cases guided its changes. It ran at its own doses, on flat faces, and is fitted to no case, but wasn't built blind to any. Growth counted, self-limited or not, at any temperature that the paper tried, unless one foreign solid stayed favoured. The figures are rev-vdW-DF2's. Its new cases are too few for a pass. Of 6 processes that grew the metal, it grew it in 3, but all of those are just old cases with one more dose. In 6 that grew an oxide or a nitride, it grew no metal, but nothing else either. For 7 precursors, its temperatures of decomposition were a mean 219 K from the published ones (42% of the absolute temperature; +162 K with its sign), or 120 K (23%; +40 K) if their carbon can become graphite, against 85 K for guessing their median. Many of the published ones are only upper bounds, and one is disputed. On the old cases, which are no test of the changes, it grew the metal in 19 of the 24 that did (RPBE in 4, and rev-vdW-DF2 in 2 if every adsorbate crowds every other), and wrongly in 3 of the 11 that didn't. It was off by 78 K (16%; +58 K) in 18 lowest reported temperatures of growth, against 47 K for guessing, and by 267 K (50%; +255 K) in 8 of decomposition, or 126 K (24%; +37 K) with graphite, against 86 K. Temperatures outside 50 to 650 °C count as those ends, and without graphite 9 of the 15 precursors didn't decompose below 650 °C. Most of the processes that grew the metal burn the ligands of Ru, Rh or Ir, and none confirms the model's growth from a chloride, or of a silicide or an aluminide. The model also missed our pass mark on published processes for Co, Cu, Ni, Pt, W and four nitrides, with no silicide or aluminide among them. They were listed beforehand, but the model was then changed after runs on closely related cycles, and a few weren't calculated. In rev-vdW-DF2 it grew the metal in 13 of 15 that did (7 if every adsorbate crowds every other, and 4 in RPBE), though two of those were only a Cu precursor's own decomposition. The count stayed at 13 until more of nitrogen's steps were added, which made it 14, but that came after these results had been seen, so the gain is no test. It grew the metal in just 2 of 12 more that had been set aside as poorer tests. It grew a conducting nitride in 2 of 10 that did, and only from 450 °C. Of 28 that gave an oxide, another nitride or nothing, it wrongly grew the conductor in 11 (4 with that crowding), and nothing in 14. With O₂ or O₃ as the only co-reactant, all 12 processes of Co, Cu, Ni and W really gave oxides, but it gave the metal in 7. It was off by a mean 122 K (23% of the absolute temperature; +89 K with its sign) in 11 lowest reported temperatures of growth, most of all on the nitrides, against 79 K for guessing their median. In 11 temperatures of decomposition, many only bounds and none on Cu or Ni, it was off by 264 K (51%; +264 K), or 135 K (26%; +84 K) with graphite, against 66 K. Those figures count as 650 °C the 2 that didn't grow below that, and the 7 that didn't decompose (1 with graphite)."], "members": [{"member": "Al₃Ti(110)", "note": "None up to 923 K in RPBE. The precursor's carbon has no sink in the model's main runs, so any that stays shuts the face, and limits the growth by assumption. A lack of deposition by the precursor alone, or a window's upper end, is therefore no sign that it's stable. In the other limit, if its carbon can also become graphite with no barrier, which may be too easy, the precursor alone still stops up to 650 °C in rev-vdW-DF2. Other residues, or fragments that don't reach bare C, can still shut the face, so that is no sign of stability either. Near or below the simulated amounts of C*, DFT's layers rebuild the face or react, so their saturation is unsure, and a real face may go on reacting.", "rev-vdW-DF2": 398.0, "r²SCAN+rVV10": 423.0, "optB88-vdW": 423.0}, {"member": "γ-TiAl(110)", "note": "None up to 923 K in RPBE. Perhaps lower in rev-vdW-DF2 and r²SCAN+rVV10. With shared crowding, 348 K. The precursor's carbon has no sink in the model's main runs, so any that stays shuts the face, and limits the growth by assumption. A lack of deposition by the precursor alone, or a window's upper end, is therefore no sign that it's stable. In the other limit, if its carbon can also become graphite with no barrier, which may be too easy, the precursor alone still stops up to 650 °C in rev-vdW-DF2. Other residues, or fragments that don't reach bare C, can still shut the face, so that is no sign of stability either. Near or below the simulated amounts of C*, DFT's layers rebuild the face or react, so their saturation is unsure, and a real face may go on reacting.", "rev-vdW-DF2": 323.0, "r²SCAN+rVV10": 323.0, "optB88-vdW": 348.0}], "agreement": {"margin": 25.0, "all methods": {"on_each_member's_sign": {"agree": 2, "disagree": 0}, "on_each_pair's_order": {"agree": 1, "disagree": 0}}, "r²SCAN+rVV10 against rev-vdW-DF2": {"on_each_member's_sign": {"agree": 2, "disagree": 0}, "on_each_pair's_order": {"agree": 1, "disagree": 0}, "mean_difference": 12.5, "mean_absolute_difference_as_percent_of_the_mean_size": 3.5, "mean_absolute_difference_in_changes_between_members_as_percent_of_their_mean_size": 33.3}, "optB88-vdW against rev-vdW-DF2": {"on_each_member's_sign": {"agree": 2, "disagree": 0}, "on_each_pair's_order": {"agree": 1, "disagree": 0}, "mean_difference": 25.0, "mean_absolute_difference_as_percent_of_the_mean_size": 6.9, "mean_absolute_difference_in_changes_between_members_as_percent_of_their_mean_size": 0.0}}}, {"quantity": "the width of the film's window of self-limited growth up to 400 °C, in K (25 for each temperature in it)", "methods_and_checks": ["Our own mean-field simulations of thermal ALD on one face of the film, every 25 °C from 50 to 650 °C, with rate constants from plane-wave DFT: rev-vdW-DF2's structures and vibrations, and each functional's single points. Doses are 10 Pa of the precursor for 2 s and 100 Pa of each co-reactant for 10 s. optB88-vdW is close kin to rev-vdW-DF2, and RPBE has no dispersion, which can give a molecule a false barrier to landing. The model has only the film's own surface and buries free carbon only where a quantity says so, so it can miss the decomposition that ends a real window. It assumes that by-products never return, so that an uphill cycle can run, that a dose of Si or B limits itself, and that just one layer of a compound film can react in a cycle, and mixes freely. It also assumes that H and a co-reactant's own species don't crowd the precursor's, though in DFT's layers they do. Many windows rest on that, so a note gives rev-vdW-DF2's value with shared crowding where it differs. Each cycle has its own list of steps, whose choice can change a carbon-bearing precursor's growth hundreds of times, and decide whether there is any. A full layer can jam, since a step's products need their whole size in it, which can give a false lack of growth. Growth can be very sensitive to those sizes: making one residue 7% smaller cut one cycle's a hundredfold, and giving fragments that differ only in H their own sizes, in place of one, moved some onsets by over 200 K, in several functionals alike. Growth counts as the film's where it's near its composition, the precursor doesn't go on depositing with its residues, and no one foreign solid stays favoured, with over one atom a nm² of its foreign elements on the face, through all the doses (in unlimited growth, the precursor's) of the last cycle, or of most of the last ones where they swing. One usually is after some dose, so a real film may be impure. Growth doesn't count as self-limited where a longer dose of the precursor, or of a co-reactant with Al or Zn, was found to raise the deposit steeply, to several layers. All four functionals put every checked deposition from a halide, a carbonyl or RuO4 too far uphill, by about half of its enthalpy's mean size, so a lack of growth, or etching, may be false even where they agree. This model missed our pass mark against published processes (70% of each outcome right, and temperatures within 50 K, better than guessing their median and 75% in order). So did an earlier version, whose cases guided its changes. It ran at its own doses, on flat faces, and is fitted to no case, but wasn't built blind to any. Growth counted, self-limited or not, at any temperature that the paper tried, unless one foreign solid stayed favoured. The figures are rev-vdW-DF2's. Its new cases are too few for a pass. Of 6 processes that grew the metal, it grew it in 3, but all of those are just old cases with one more dose. In 6 that grew an oxide or a nitride, it grew no metal, but nothing else either. For 7 precursors, its temperatures of decomposition were a mean 219 K from the published ones (42% of the absolute temperature; +162 K with its sign), or 120 K (23%; +40 K) if their carbon can become graphite, against 85 K for guessing their median. Many of the published ones are only upper bounds, and one is disputed. On the old cases, which are no test of the changes, it grew the metal in 19 of the 24 that did (RPBE in 4, and rev-vdW-DF2 in 2 if every adsorbate crowds every other), and wrongly in 3 of the 11 that didn't. It was off by 78 K (16%; +58 K) in 18 lowest reported temperatures of growth, against 47 K for guessing, and by 267 K (50%; +255 K) in 8 of decomposition, or 126 K (24%; +37 K) with graphite, against 86 K. Temperatures outside 50 to 650 °C count as those ends, and without graphite 9 of the 15 precursors didn't decompose below 650 °C. Most of the processes that grew the metal burn the ligands of Ru, Rh or Ir, and none confirms the model's growth from a chloride, or of a silicide or an aluminide. The model also missed our pass mark on published processes for Co, Cu, Ni, Pt, W and four nitrides, with no silicide or aluminide among them. They were listed beforehand, but the model was then changed after runs on closely related cycles, and a few weren't calculated. In rev-vdW-DF2 it grew the metal in 13 of 15 that did (7 if every adsorbate crowds every other, and 4 in RPBE), though two of those were only a Cu precursor's own decomposition. The count stayed at 13 until more of nitrogen's steps were added, which made it 14, but that came after these results had been seen, so the gain is no test. It grew the metal in just 2 of 12 more that had been set aside as poorer tests. It grew a conducting nitride in 2 of 10 that did, and only from 450 °C. Of 28 that gave an oxide, another nitride or nothing, it wrongly grew the conductor in 11 (4 with that crowding), and nothing in 14. With O₂ or O₃ as the only co-reactant, all 12 processes of Co, Cu, Ni and W really gave oxides, but it gave the metal in 7. It was off by a mean 122 K (23% of the absolute temperature; +89 K with its sign) in 11 lowest reported temperatures of growth, most of all on the nitrides, against 79 K for guessing their median. In 11 temperatures of decomposition, many only bounds and none on Cu or Ni, it was off by 264 K (51%; +264 K), or 135 K (26%; +84 K) with graphite, against 66 K. Those figures count as 650 °C the 2 that didn't grow below that, and the 7 that didn't decompose (1 with graphite)."], "members": [{"member": "Al₃Ti(110)", "note": "The precursor's carbon has no sink in the model's main runs, so any that stays shuts the face, and limits the growth by assumption. A lack of deposition by the precursor alone, or a window's upper end, is therefore no sign that it's stable. In the other limit, if its carbon can also become graphite with no barrier, which may be too easy, the precursor alone still stops up to 650 °C in rev-vdW-DF2. Other residues, or fragments that don't reach bare C, can still shut the face, so that is no sign of stability either. Near or below the simulated amounts of C*, DFT's layers rebuild the face or react, so their saturation is unsure, and a real face may go on reacting.", "rev-vdW-DF2": 0.0, "r²SCAN+rVV10": 0.0, "optB88-vdW": 0.0, "RPBE": 0.0}, {"member": "γ-TiAl(110)", "note": "The precursor's carbon has no sink in the model's main runs, so any that stays shuts the face, and limits the growth by assumption. A lack of deposition by the precursor alone, or a window's upper end, is therefore no sign that it's stable. In the other limit, if its carbon can also become graphite with no barrier, which may be too easy, the precursor alone still stops up to 650 °C in rev-vdW-DF2. Other residues, or fragments that don't reach bare C, can still shut the face, so that is no sign of stability either. Up to 400 °C the film is etched as TiCl4 in only some functionals (200 to 250 °C in rev-vdW-DF2; 200 to 250 °C in optB88-vdW), so that may be their error. Near or below the simulated amounts of C*, DFT's layers rebuild the face or react, so their saturation is unsure, and a real face may go on reacting.", "rev-vdW-DF2": 0.0, "r²SCAN+rVV10": 0.0, "optB88-vdW": 0.0, "RPBE": 0.0}], "agreement": {"margin": 25.0, "all methods but RPBE": {"on_each_member's_sign": {"agree": 0, "disagree": 0, "too_close_to_tell": 2}, "on_each_pair's_order": {"agree": 0, "disagree": 0, "too_close_to_tell": 1}}, "all methods": {"on_each_member's_sign": {"agree": 0, "disagree": 0, "too_close_to_tell": 2}, "on_each_pair's_order": {"agree": 0, "disagree": 0, "too_close_to_tell": 1}}, "r²SCAN+rVV10 against rev-vdW-DF2": {"on_each_member's_sign": {"agree": 0, "disagree": 0, "too_close_to_tell": 2}, "on_each_pair's_order": {"agree": 0, "disagree": 0, "too_close_to_tell": 1}, "mean_difference": 0.0, "mean_absolute_difference_as_percent_of_the_mean_size": null, "mean_absolute_difference_in_changes_between_members_as_percent_of_their_mean_size": null}, "optB88-vdW against rev-vdW-DF2": {"on_each_member's_sign": {"agree": 0, "disagree": 0, "too_close_to_tell": 2}, "on_each_pair's_order": {"agree": 0, "disagree": 0, "too_close_to_tell": 1}, "mean_difference": 0.0, "mean_absolute_difference_as_percent_of_the_mean_size": null, "mean_absolute_difference_in_changes_between_members_as_percent_of_their_mean_size": null}, "RPBE against rev-vdW-DF2": {"on_each_member's_sign": {"agree": 0, "disagree": 0, "too_close_to_tell": 2}, "on_each_pair's_order": {"agree": 0, "disagree": 0, "too_close_to_tell": 1}, "mean_difference": 0.0, "mean_absolute_difference_as_percent_of_the_mean_size": null, "mean_absolute_difference_in_changes_between_members_as_percent_of_their_mean_size": null}}}]}